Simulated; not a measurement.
{"material": "Fd-3m Si(111) on P-3m1 ZrS₂(0001)", "family": "junctions of semiconductors and insulators", "design": {"substrate": "ZrS2", "film": "Si", "fit": 1}, "method": "One abrupt interface between two stoichiometric slabs in vacuum, at 0 K, with the film strained to the substrate. Indices are on the axes of each space group's standard setting. Each crystal was relaxed beforehand in r²SCAN+rVV10 in VASP. The learned potential PET-MAD ranked its faces and endings, and with D3 chose the arrangement, and but for magnetic metals and some other magnets set the film's thinning and inner displacements and each slab's far face, which DFT holds as they are. r²SCAN+rVV10 in our DFT code (PAW, 480 eV, dipole correction) relaxed up to 6 Å on each side of the interface, and the same atoms of each slab alone, for up to three pairs of endings. The values are those of the pair with the highest work of separation less the cost of its two cuts, which is the potential's less what the bare slabs gain in DFT. A bare slab of diamond, Si, Ge or SiC is then run again, as a single point, from parallel spins on its atoms that lack a fourth neighbour. If that lowers it by over 0.02 J/m², the joined cell is run from the same start. A cell that spin lowers by over 0.005 J/m², and leaves with a force of over 0.3 eV/Å, is relaxed again with it, and each cell's lowest state counts. That is done for the first pair of endings, and for any other that trails it by less than the first's bare slabs gain plus 0.15 J/m², and their ranking then counts each joined cell's gain too. Band edges are those of the unstrained bulk crystals in HSE06, plus any spin–orbit shift, lined up by the atoms' potentials in each slab's middle, and followed to the interface along any field there. The spin–orbit shifts of ZrS₂ are from r²SCAN in VASP.", "check_against_measurements": {"summary": "The valence offsets were compared with published measurements on 103 pairs, whatever face was measured, and the conduction offsets on 40, many of them derived from measured gaps. They were 0.91 and 0.93 eV off (root mean square). Half of the valence offsets were within 0.38 eV, but 19 missed by over 1 eV, and the worst by 3.9 eV. Sorted afterwards, those with a face that is said to be made neutral by a partly filled plane, or with a warning of a field, did no better than predicting no change, and those with a gap of over 6 eV were about 1.2 eV off. The work and the dipole are unchecked. About a fifth of the library was added after this comparison: most of its magnets, ordered alloys and semimetals, every crystal of over 24 atoms, and those with Pr, Nd or a noble gas.", "properties": {"valence offset": {"bar": "missed, with a mean error in a change of 0.92 eV, against a bar of 0.35 and 1.76 for predicting no change", "least_change_taken_as_resolved": "0.95 eV"}, "conduction offset": {"bar": "missed, with a mean error in a change of 0.70 eV, against a bar of 0.35 and 1.42 for predicting no change", "least_change_taken_as_resolved": "0.95 eV"}}}, "known_limit": "Our DFT code often warns that a k-mesh, which is shifted off Γ, lacks the crystal's symmetry. For 107 bulk crystals with that warning, the HSE06 gaps were within 0.1 eV of VASP's. Its effect on the slabs is untested.", "warnings": ["Nothing tests how far the two crystals would react in time, or whether this interface could be grown. Other faces, endings or oxygen contents can give very different values."], "caution": "Some of these results are doubtful; see the notes after them.", "substrate": {"formula": "ZrS2", "space_group": "P-3m1", "lattice_lengths_A": [3.678, 3.678, 5.856], "face": "(0001)", "cells_in_the_ending": 1, "outer_planes_before_relaxing": "S, Zr at 1.4 Å, S at 2.9 Å", "on_the_relaxed_bare_face": "each element's outermost atom lies at a depth of 0.0 Å for S and 1.4 Å for Zr", "hse06_gap_eV": 1.67, "r2scan_rvv10_gap_without_spin_orbit_coupling_eV": 1.17, "spin_orbit_coupling_included": true, "bare_ionisation_energy_eV": 6.84, "bare_electron_affinity_eV": 5.17}, "film": {"formula": "Si", "space_group": "Fd-3m", "lattice_lengths_A": [5.431, 5.431, 5.431], "face": "(111)", "cells_in_the_ending": 1, "outer_planes_before_relaxing": "Si, Si at 0.8 Å", "note": "The lattice lengths are the unstrained crystal's, and the bare levels the strained film's.", "hse06_gap_eV": 1.12, "r2scan_rvv10_gap_without_spin_orbit_coupling_eV": 0.72, "spin_orbit_coupling_included": false, "bare_ionisation_energy_eV": 4.92, "bare_electron_affinity_eV": 3.8}, "fit": "1 cell of Si(111) on 1 of ZrS₂(0001), with [1-10] along [11-20], in 11.7 Å² and 29 atoms; the film is strained by −4.2% and −4.2% in the plane and +2.4% along its normal", "values": {"valence_offset_eV": 0.72, "conduction_offset_eV": 0.17, "work_of_separation_J_per_m2": 1.17, "shortest_distance_across_A": 2.2, "interface_dipole_eV": -1.2, "alignment": "staggered (type II), with the lower conduction edge in ZrS₂ and the higher valence edge in Si"}, "standard_errors": {}, "definitions": {"valence_offset_eV": "The film's valence edge less the substrate's.", "conduction_offset_eV": "The film's conduction edge less the substrate's.", "work_of_separation_J_per_m2": "The energy to part the interface into two relaxed slabs, with the film still strained.", "shortest_distance_across_A": "The shortest distance between an atom of the substrate and one of the film.", "interface_dipole_eV": "How far joining raises the film's levels against the substrate's, from where a common vacuum level puts them."}, "search": ["the learned potential PET-MAD, with D3's dispersion, relaxed 32 placings, and has a work of separation of 1.49 J/m² for this one", "ZrS₂ ends, before relaxing and in one cell of its face, in S, Zr at 1.4 Å, S at 2.9 Å", "Si ends, before relaxing and in one cell of its face, in Si, Si at 0.8 Å", "the far face of Si, away from the interface, is capped with hydrogen, which the count of atoms includes"], "other_endings": [], "bonding": "shortest distance across 2.20 Å (Si–S, the film's atom first); contacts within 1.17 times their covalent radii and 0.7 Å of both atoms' shortest: Si–S 8.5 per nm² at 2.20 Å", "structure": {"cell_A": [[3.678, 0.0, 0.0], [-1.839, 3.185, 0.0], [0.0, 0.0, 60.48]], "symbols": "S Zr S S Zr S S Zr S S Zr S Si Si Si Si Si Si Si Si Si Si Si Si Si Si Si Si H", "substrate_atoms": 12, "positions_from_the_learned_potential_A": [[1.84, 1.05, 6.59], [1.84, 3.17, 8.03], [-0.0, 2.12, 9.46], [1.84, 1.06, 12.38], [0.0, 0.0, 13.82], [0.0, 2.12, 15.26], [1.84, 1.06, 18.24], [0.0, 0.0, 19.68], [0.0, 2.12, 21.12], [1.85, 1.07, 24.02], [0.01, 0.01, 25.4], [0.01, 2.14, 26.97], [0.03, 0.01, 52.4], [1.87, 1.07, 51.56], [1.86, 1.07, 49.22], [0.02, 2.13, 48.36], [0.02, 2.13, 46.02], [0.02, 0.01, 45.16], [0.02, 0.01, 42.81], [1.86, 1.07, 41.95], [1.85, 1.07, 39.6], [0.02, 2.13, 38.74], [0.02, 2.13, 36.39], [0.02, 0.01, 35.53], [0.01, 0.01, 33.19], [1.85, 1.07, 32.34], [1.85, 1.07, 29.99], [0.01, 2.13, 29.17], [0.03, 0.01, 53.89]], "relaxed_positions_A": [[1.84, 1.05, 6.59], [1.84, 3.17, 8.03], [-0.0, 2.12, 9.46], [1.84, 1.06, 12.38], [0.0, 0.0, 13.82], [0.0, 2.12, 15.26], [1.84, 1.06, 18.24], [0.0, 0.0, 19.68], [0.0, 2.12, 21.12], [1.84, 1.08, 24.01], [0.01, 0.01, 25.41], [0.0, 2.14, 26.98], [0.05, -0.0, 52.43], [1.89, 1.06, 51.59], [1.88, 1.06, 49.25], [0.04, 2.12, 48.39], [0.04, 2.12, 46.05], [0.04, -0.0, 45.19], [0.04, -0.0, 42.84], [1.87, 1.06, 41.98], [1.87, 1.06, 39.63], [0.04, 2.12, 38.77], [0.04, 2.12, 36.42], [0.04, -0.0, 35.56], [0.02, 0.01, 33.21], [1.86, 1.07, 32.36], [1.85, 1.07, 30.01], [0.01, 2.13, 29.18], [0.05, 0.0, 53.92]], "largest_force_eV_per_A": 0.038}, "spins_of_the_dangling_bonds": ["from a start with parallel spins, and in our DFT code's spheres, the one atom with a dangling bond on Si's joining face keeps 0.23 µB when it's bare, and next to none in the joined cell", "spin on the dangling bonds of its joining face lowers Si's bare slab by 0.29 J/m², once it's relaxed again", "starting the dangling bonds with spin lowers the joined cell by next to nothing"], "notes_on_the_results": {"warnings": ["Alone, the slab of Si has states deep in its gap, as a face that isn't fully reconstructed does. Its bare levels, the dipole and the work may therefore be far from a real surface's, and so may the line-up where the crystals hardly bond.", "The joined cell has next to no gap in r²SCAN, so the offsets depend on how the states there are filled.", "The dangling bonds' spins were started only in the collinear ways that the method names, on structures that were found without them. r²SCAN often favours magnetism too much, and the real face may have none."]}, "run_times": ["structure search with the learned potential PET-MAD and D3 (29 atoms): 121 s on 16 vCPUs (AMD EPYC).", "r²SCAN+rVV10 potentials and edges of a bulk crystal in our DFT code, 2 runs (2 to 3 atoms): 5 to 11 s each on 16 vCPUs (Intel Xeon).", "HSE06 band edges of a bulk crystal in our DFT code, 2 runs (2 to 3 atoms): 6 to 8 s each on 16 vCPUs (AMD EPYC, Intel Xeon).", "r²SCAN+rVV10 relaxation of a slab in our DFT code, 3 runs (12 to 29 atoms): 16 to 41 s each on 16 vCPUs (Intel Xeon).", "r²SCAN+rVV10 single point of a slab in our DFT code, 3 runs (12 to 29 atoms): 12 to 29 s each on 16 vCPUs (Intel Xeon).", "r²SCAN+rVV10 single point of a slab, from further starts of its spins, in our DFT code, 3 runs (17 to 29 atoms): 32 to 67 s each on 16 vCPUs (AMD EPYC, Intel Xeon).", "r²SCAN+rVV10 relaxation of a slab, from further starts of its spins, in our DFT code (17 atoms): 106 s on 16 vCPUs (Intel Xeon).", "HSE06 band edges of ZrS₂, at listed points and over the zone, in our DFT code (3 atoms): 10 s on 16 vCPUs (AMD EPYC).", "HSE06 band edges of Si, at listed points and over the zone, in our DFT code (2 atoms): 7 s on 16 vCPUs (AMD EPYC)."]}